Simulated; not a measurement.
{"property": "segregation of a dopant, solute or vacancy to a planar fault", "host": "C", "host_structure": "diamond-cubic", "fault": "intrinsic stacking fault on (1 1 1)", "guest": "N on a site of C, neutral, with its carrier, as in a heavily doped crystal", "series": ["Guests on sites of C at the intrinsic stacking fault on (1 1 1) in diamond-cubic C"], "definition": "A segregation energy is that of the cell with the guest at a site, less that with it at the reference, 10.6 Å from the fault's middle. A negative one means that the fault binds the guest. The record is for this charge alone, which needn't be the stable one. The dopant's carrier stays in the cell, at 6.7×10²⁰ per cm³, so a shallow one stands for a heavily doped crystal, and not for a lone neutral dopant.", "method": "r²SCAN, with plane waves and PAW, in a fixed periodic cell of 264 sites, in which the faults lie 23 Å apart and the guest 8.7 Å from its images. The learned potential PET-MAD, which knows no charge, relaxed 24 starts, with the guest or its neighbours pushed off each site. r²SCAN relaxed every atom, from each ideal site, and from six pushes of the guest or a neighbour, shaken and without symmetry. The plane waves faded out smoothly about a cutoff of 510 eV, with Gaussian smearing of 0.05 eV, and energies are taken to zero width. It was relaxed on 4×4×1 k-points, and its energy is on 8×8×2. The DFT code's search for lower electronic states ran on each final structure, and included magnetic ones. HSE06 and PBEsol repeated the main sites as single points on r²SCAN's structures, at 480 and 480 eV. The structures were scaled by 0.998 for PBEsol, which brings the pure host to that functional's own volume. HSE06 took the coarser mesh, and its energies add r²SCAN's change from that to the finer one. There is no spin–orbit coupling, and no vibration or temperature. Neighbours are listed out to 1.88 Å, or to 1.22 times the nearest one's distance if that is more.", "known_errors": "No segregation energy has been checked against a measurement. Wider or longer cells moved ten guests' energies by 0.003 eV (3%) on average, and at most by 0.019. A search with about three times the starts, and harder shakes, changed one of 32 cases drawn at random by over 0.01 eV: an interstitial H, by 0.08. None of those guests had a lone pair.", "segregation_energy_on_the_site_nearest_the_fault's_middle_eV": {"r2SCAN": -0.21, "HSE06": -0.216, "PBEsol": -0.191}, "agreement": "The methods agree on the sign. They span 0.025, or 12% of their mean size.", "sites": [{"height_ang": -0.26, "segregation_energy_eV": {"r2SCAN": -0.21, "HSE06": -0.216, "PBEsol": -0.191}, "r2SCAN": {"without_the_guest": {"stacking": "hexagonal", "neighbours_ang": "3 C at 1.544, 1 C at 1.564", "bader_charge_e": 0.0}, "neighbours_ang": "3 C at 1.475", "move_off_the_site_ang": 0.25, "bader_charge_e": -1.01, "moment_muB": 0.17, "segregation_on_the_coarser_mesh_eV": -0.21}}, {"height_ang": -1.82, "segregation_energy_eV": {"r2SCAN": -0.082, "HSE06": -0.087, "PBEsol": -0.068}, "r2SCAN": {"without_the_guest": {"stacking": "hexagonal", "neighbours_ang": "3 C at 1.543, 1 C at 1.564", "bader_charge_e": -0.01}, "neighbours_ang": "3 C at 1.472", "move_off_the_site_ang": 0.26, "bader_charge_e": -1.02, "moment_muB": 0.17, "segregation_on_the_coarser_mesh_eV": -0.082}}, {"height_ang": -2.34, "segregation_energy_eV": {"r2SCAN": -0.127}, "r2SCAN": {"without_the_guest": {"stacking": "cubic", "neighbours_ang": "4 C at 1.542", "bader_charge_e": 0.01}, "neighbours_ang": "3 C at 1.474", "move_off_the_site_ang": 0.22, "bader_charge_e": -1.0, "moment_muB": 0.17, "segregation_on_the_coarser_mesh_eV": -0.127}}, {"height_ang": -3.88, "segregation_energy_eV": {"r2SCAN": 0.014}, "r2SCAN": {"without_the_guest": {"stacking": "cubic", "neighbours_ang": "4 C at 1.541", "bader_charge_e": 0.0}, "neighbours_ang": "3 C at 1.471", "move_off_the_site_ang": 0.23, "bader_charge_e": -1.01, "moment_muB": 0.18, "segregation_on_the_coarser_mesh_eV": 0.014}}, {"height_ang": -10.05, "segregation_energy_eV": {"r2SCAN": 0.0}, "r2SCAN": {"without_the_guest": {"stacking": "cubic", "neighbours_ang": "4 C at 1.541", "bader_charge_e": 0.0}, "neighbours_ang": "3 C at 1.471", "move_off_the_site_ang": 0.23, "bader_charge_e": -1.01, "moment_muB": 0.18, "segregation_on_the_coarser_mesh_eV": 0.0}}, {"height_ang": 10.56, "role": "the reference", "stands_at_eV": 0.0, "r2SCAN": {"without_the_guest": {"stacking": "cubic", "neighbours_ang": "4 C at 1.541", "bader_charge_e": 0.0}, "neighbours_ang": "3 C at 1.471", "move_off_the_site_ang": 0.23, "bader_charge_e": -1.01, "moment_muB": 0.18}}], "relaxation_volume_at_the_reference_from_the_cell's_pressure_r2SCAN_ang3": 1.6, "clean_fault_r2SCAN": {"energy_mJ_per_m2": 296, "expansion_along_the_normal_ang": 0.057, "volume_for_each_site_ang3": 5.65}, "perfect_crystal_r2SCAN": {"space_group": "Fd-3m (227)", "unstrained_cell_to_which_the_indices_refer": {"a_ang": 3.56, "b_ang": 3.56, "c_ang": 3.56, "alpha": 90.0, "beta": 90.0, "gamma": 90.0}, "bulk_modulus_at_fixed_shape_and_sites_GPa": 452, "unstrained_gap_eV": 4.36}, "structures_r2SCAN": {"about": "The atoms are those nearest the guest, in Å from it, with z along the fault's normal.", "cell_ang": [[7.551, -4.36, 0.0], [0.0, 8.72, 0.0], [0.0, 0.0, 22.665]], "at_a_height_of_-0.26_ang": ["N 0.000 0.000 0.000", "C 1.088 0.808 0.581", "C -0.156 -1.346 0.581", "C -0.151 0.087 -1.467", "C -1.684 0.972 0.710", "C 2.353 0.116 0.085", "C 1.076 -2.095 0.085", "C 1.079 0.836 -1.999", "C -0.185 -1.352 -1.999", "C 1.045 2.275 0.080", "C -1.448 -2.043 0.080", "C 1.047 0.834 2.155", "C -0.199 -1.324 2.155", "C -1.446 0.835 -1.958", "C -0.212 0.122 2.668", "C 2.326 -1.343 0.609", "C -2.747 0.132 0.106", "C -1.488 2.313 0.106", "C 2.337 0.112 -1.478", "C 1.071 -2.080 -1.478", "C -1.503 0.867 2.177"], "at_the_reference": ["N 0.000 0.000 0.000", "C -0.135 0.078 1.462", "C 1.099 0.800 -0.566", "C -0.143 -1.351 -0.566", "C -1.656 0.956 -0.680", "C 2.362 0.105 -0.074", "C 1.090 -2.098 -0.074", "C 1.100 -0.635 2.000", "C -1.429 -0.622 1.957", "C -0.176 1.549 1.957", "C 1.061 2.269 -0.072", "C -1.435 -2.053 -0.072", "C 1.055 0.825 -2.119", "C -0.187 -1.326 -2.119", "C -2.730 0.127 -0.095", "C -1.476 2.301 -0.095", "C -1.483 0.856 -2.144", "C 2.338 -1.350 -0.591", "C 2.350 0.102 1.471", "C 1.086 -2.086 1.471"]}, "run_times": ["r²SCAN relaxation of the perfect crystal, in the DFT code (2 atoms): 6 s on 8 vCPUs (AMD EPYC).", "r²SCAN relaxation of a fault, with single points of it and of the perfect crystal, in the DFT code (22 atoms): 22 s on 16 vCPUs (AMD EPYC).", "a search of a guest's sites and forms on the learned potential PET-MAD (264 atoms): 224 s on 16 vCPUs (Intel Xeon).", "r²SCAN runs of the wide cell without a guest, in the DFT code, 2 runs (264 atoms): 60 to 174 s each on 16 vCPUs (AMD EPYC 9755).", "r²SCAN relaxation and single point of a guest at one site, in the DFT code, 28 runs (264 atoms): 60 to 165 s each on one H100.", "r²SCAN relaxation and single point of a guest at one site, in the DFT code, 14 runs (264 atoms): 1,869 to 3,759 s each on 16 vCPUs (AMD EPYC 9755, Intel Xeon 6975P-C, Intel Xeon Platinum 8488C).", "HSE06 single points on r²SCAN's structures, in the DFT code (264 atoms): 76 s on one H100.", "PBEsol search for the perfect crystal's volume, in the DFT code (2 atoms): 3 s on 8 vCPUs (AMD EPYC).", "PBEsol single points on r²SCAN's structures, in the DFT code, 3 runs (264 atoms): 26 s each on one H100."]}